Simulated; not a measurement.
{"solid": "VP", "about": "A crystal that was calculated as a possible film or rival in conductors' atomic layer deposition. It may be unstable, or no solid at these temperatures. It was relaxed from a database's structure, with no shaking. No other forms were searched, so this needn't be the lowest or the usual one.", "method": "Plane-wave PAW DFT, with no Hubbard U or spin–orbit coupling. rev-vdW-DF2 made the structures, and the other functionals are single points on those. Each energy had a search for lower electronic states, and is extrapolated to no smearing. optB88-vdW is close kin to rev-vdW-DF2, so their agreement shows little, and RPBE has no dispersion, which leaves layered and molecular crystals strained or unbound. Every functional's thermal terms come from rev-vdW-DF2's harmonic phonons (by phonopy), at a fixed volume, with no electronic, magnetic or configurational entropy. Melting, sublimation and other changes of phase are ignored.", "lab_check": "This sort of solid hasn't been checked against measurements here.", "formation_in_eV_an_atom": {"from": "solid V and black phosphorus", "static_energy": {"rev-vdW-DF2": -0.852, "r²SCAN+rVV10": -0.91, "optB88-vdW": -0.813, "RPBE": -0.816}, "agreement_on_that": "The methods agree on the sign, and range over 0.10 eV an atom, or 11% of their mean.", "enthalpy_at_298_K": {"rev-vdW-DF2": -0.848, "r²SCAN+rVV10": -0.906, "optB88-vdW": -0.809, "RPBE": -0.812}, "free_energy_at_200_°C": {"rev-vdW-DF2": -0.811, "r²SCAN+rVV10": -0.868, "optB88-vdW": -0.772, "RPBE": -0.774}, "free_energy_at_300_°C": {"rev-vdW-DF2": -0.802, "r²SCAN+rVV10": -0.86, "optB88-vdW": -0.763, "RPBE": -0.765}, "free_energy_at_400_°C": {"rev-vdW-DF2": -0.794, "r²SCAN+rVV10": -0.851, "optB88-vdW": -0.755, "RPBE": -0.757}}, "in_rev-vdW-DF2": {"space_group": "P6_3/mmc (194)", "volume_in_Å³_an_atom": 13.27, "shortest_distances_in_Å": {"P–P": 3.133, "P–V": 2.389, "V–V": 3.121}, "structure": {"cell": {"a_Å": 3.133, "b_Å": 3.133, "c_Å": 6.243, "alpha": 90.0, "beta": 90.0, "gamma": 120.0}, "fractional_positions": "V 0.0000 0.0000 0.0000; V 0.0000 0.0000 0.5000; P 0.3333 0.6667 0.2500; P 0.6667 0.3333 0.7500"}, "phonons": {"atoms_in_the_supercell": 32, "highest_in_cm⁻¹_with_no_LO–TO_splitting": 426, "zero_point_energy_in_eV_an_atom": 0.054, "entropy_at_298_K_in_J/K_a_mole_of_formula_units": 39.5}}, "run_times": ["rev-vdW-DF2 relaxation of a crystal (4 atoms): 5 s on 16 vCPUs (AMD EPYC).", "rev-vdW-DF2 single point, with a search for lower electronic states (4 atoms): 9 s on 16 vCPUs (AMD EPYC).", "r²SCAN+rVV10 single point, with a search for lower electronic states (4 atoms): 37 s on 16 vCPUs (Intel Xeon).", "optB88-vdW single point, with a search for lower electronic states (4 atoms): 13 s on 16 vCPUs (Intel Xeon).", "RPBE single point, with a search for lower electronic states (4 atoms): 21 s on 16 vCPUs (Intel Xeon).", "rev-vdW-DF2 forces for phonopy's finite displacements, in the DFT code (32 atoms): 44 s on 16 vCPUs (AMD EPYC)."]}